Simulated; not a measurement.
{"material": "Im-3m Ta(110) on P-4m2 Si₃Ge(112) [diamond structure (110)]", "family": "metals on semiconductors and insulators", "design": {"substrate": "Si3Ge", "film": "Ta", "fit": 1}, "method": "One abrupt interface between two stoichiometric slabs in vacuum, at 0 K, with the film strained to the substrate. Indices are on the axes of each space group's standard setting. Each crystal was relaxed beforehand in r²SCAN+rVV10 in VASP. The learned potential PET-MAD ranked its faces and endings, and with D3 chose the arrangement, and but for magnetic metals and some other magnets set the film's thinning and inner displacements and each slab's far face, which DFT holds as they are. r²SCAN+rVV10 in our DFT code (PAW, 480 eV, dipole correction) relaxed up to 6 Å on each side of the interface, and the same atoms of each slab alone, for up to three pairs of endings. The values are those of the pair with the highest work of separation less the cost of its two cuts, which is the potential's less what the bare slabs gain in DFT. Band edges are those of the unstrained bulk crystals in HSE06, plus any spin–orbit shift from r²SCAN in VASP, lined up by the atoms' potentials in each slab's middle, and followed to the interface along any field there.", "check_against_measurements": {"summary": "The barriers were compared with published measurements on 249 pairs, whatever face was measured and with a pair's two barriers related by its measured gap, and were 0.45 eV off for electrons and 0.53 for holes (root mean square), with the largest misses on wide gaps. Their differences between two substrates under one metal beat predicting none, though for electrons only narrowly without the gaps of over 5 eV, but those between two metals on one substrate didn't: they were 0.44 eV off against 0.38, though 70% of those measured at 0.2 eV or more had the right sign. The works were compared with those of 62 pairs, mostly from liquid drops on ceramics or glass and then raised by 28% (the median by which the solid metals' calculated surface energies exceed their liquids' measured surface tensions), and were 0.76 J/m² too high on average, most of all on nitrides, SiC and diamond, and their differences were worse than predicting none (1.04 against 0.54 J/m²). The dipole is unchecked. Where two metals' barriers were calculated to differ by 0.65 eV or more, the measured difference was typically a third of that, so a ranking of metals is the calculation's, and may not hold in real contacts. The 25 electron barriers that were calculated at 0.6 eV or less, with 1.5 eV or more for holes, were 0.5 eV too low on average. About a fifth of the library was added after this comparison: most of its magnets, ordered alloys and semimetals, every crystal of over 24 atoms, and those with Pr, Nd or a noble gas. Eleven electron barriers with those metals, seven of them Cr's, were then 0.77 eV off, or 0.43 without Cr on BN, which was 2.2 eV too low. Three more were stopped unfinished.", "properties": {"electron barrier": {"bar": "missed, with an error in a change of substrate of 0.63 eV, against a bar of 0.40 and 1.31 for predicting no change", "least_change_taken_as_resolved": "0.65 eV"}, "hole barrier": {"bar": "missed, with an error in a change of substrate of 0.80 eV, against a bar of 0.40 and 1.71 for predicting no change", "least_change_taken_as_resolved": "0.8 eV"}}, "failed": {"a barrier's change between two metals on one substrate": "an error of 0.44 eV, against a bar of 0.40 and 0.38 for predicting no change", "work of separation": "an error in a change of 1.04 J/m², against a bar of 0.45 and 0.54 for predicting no change"}}, "known_limit": "Against measurements of liquid metals on crystals with a gap, this method's works of separation did worse than predicting no change. They are those of ideal, clean faces, and can be many times the measured ones, above all on diamond, SiC and nitrides.", "warnings": ["Si₃Ge is a small ordered cell, which stands for a crystal whose mixed atoms are usually disordered. Its gap and band edges may differ from a random one's by a few tenths of an eV.", "Nothing tests how far the two crystals would react in time, or whether this interface could be grown. Other faces, endings or oxygen contents can give very different values."], "caution": "Some of these results are doubtful; see the notes after them.", "substrate": {"formula": "Si3Ge", "space_group": "P-4m2", "lattice_lengths_A": [3.868, 3.868, 5.496], "face": "(112)", "cells_in_the_ending": 1, "outer_planes_before_relaxing": "Si₃Ge, Si₃Ge at 2.0 Å", "on_the_relaxed_bare_face": "each element's outermost atom lies at a depth of 0.0 Å for Ge and 0.3 Å for Si", "hse06_gap_eV": 0.82, "r2scan_rvv10_gap_without_spin_orbit_coupling_eV": 0.47, "spin_orbit_coupling_included": true, "bare_ionisation_energy_eV": 5.24, "bare_electron_affinity_eV": 4.42}, "film": {"formula": "Ta", "space_group": "Im-3m", "lattice_lengths_A": [3.294, 3.294, 3.294], "face": "(110)", "cells_in_the_ending": 1, "outer_planes_before_relaxing": "Ta, Ta at 2.3 Å", "note": "The lattice lengths are the unstrained crystal's, and the bare levels the strained film's.", "bare_work_function_eV": 4.94}, "fit": "11 cells of Ta(110) on 2 of Si₃Ge(112), with [1-13] along [1-10], in 84.8 Å² and 159 atoms; the film is strained by +0.4% and +0.1% in the plane and −0.2% along its normal", "values": {"electron_barrier_eV": 0.4, "hole_barrier_eV": 0.42, "work_of_separation_J_per_m2": 3.82, "shortest_distance_across_A": 2.46, "interface_dipole_eV": 0.12}, "standard_errors": {}, "definitions": {"electron_barrier_eV": "The substrate's conduction edge less the Fermi level.", "hole_barrier_eV": "The Fermi level less the substrate's valence edge.", "work_of_separation_J_per_m2": "The energy to part the interface into two relaxed slabs, with the film still strained.", "shortest_distance_across_A": "The shortest distance between an atom of the substrate and one of the film.", "interface_dipole_eV": "How far joining raises the film's levels against the substrate's, from where a common vacuum level puts them."}, "search": ["the learned potential PET-MAD, with D3's dispersion, relaxed 32 placings, and has a work of separation of 3.83 J/m² for this one", "Si₃Ge ends, before relaxing and in one cell of its face, in Si₃Ge, Si₃Ge at 2.0 Å", "Si₃Ge's indices are on its ordered cell's axes, and its (112) is the (110) face of its parent diamond structure", "the far face of Si₃Ge, away from the interface, is capped with hydrogen, which the count of atoms includes"], "other_endings": [], "bonding": "shortest distance across 2.46 Å (Ta–Si, the film's atom first); contacts within 1.17 times their covalent radii and 0.7 Å of both atoms' shortest: Ta–Si 25.9 per nm² at 2.46–3.08 Å, Ta–Ge 7.1 per nm² at 2.52–3.27 Å", "structure": {"cell_A": [[5.47, 0.0, 0.0], [0.0, 15.509, 0.0], [0.0, 0.0, 48.0]], "symbols": "Si Ge Si Si Si Ge Si Si Si Ge Si Si Si Ge Si Si Si Ge Si Si Si Ge Si Si Si Ge Si Si Si Ge Si Si Si Ge Si Si Si Ge Si Si Si Ge Si Si Si Ge Si Si H H H H Si Ge Si Si Si Ge Si Si Si Ge Si Si Si Ge Si Si Si Ge Si Si Si Ge Si Si Si Ge Si Si Si Ge Si Si Si Ge Si Si Si Ge Si Si Si Ge Si Si Si Ge Si Si H H H H Ta Ta Ta Ta Ta Ta Ta Ta Ta Ta Ta Ta Ta Ta Ta Ta Ta Ta Ta Ta Ta Ta Ta Ta Ta Ta Ta Ta Ta Ta Ta Ta Ta Ta Ta Ta Ta Ta Ta Ta Ta Ta Ta Ta Ta Ta Ta Ta Ta Ta Ta Ta Ta Ta Ta", "substrate_atoms": 104, "positions_from_the_learned_potential_A": [[1.41, 3.8, 8.3], [2.72, 5.78, 8.32], [2.72, 1.87, 8.34], [1.35, 7.72, 8.34], [4.11, 1.85, 10.22], [0.01, 3.82, 10.23], [5.47, 7.69, 10.25], [4.1, 5.77, 10.26], [1.37, 7.66, 12.16], [2.73, 1.87, 12.18], [2.74, 5.75, 12.18], [1.37, 3.84, 12.2], [4.1, 5.72, 14.09], [0.0, 7.68, 14.11], [0.0, 3.8, 14.11], [4.1, 1.89, 14.13], [1.37, 3.79, 16.03], [2.74, 5.75, 16.05], [2.74, 1.88, 16.05], [1.37, 7.71, 16.07], [4.1, 1.86, 17.97], [0.0, 3.82, 17.99], [0.0, 7.7, 17.99], [4.1, 5.78, 18.01], [1.37, 7.69, 19.91], [2.74, 1.89, 19.93], [2.74, 5.77, 19.93], [1.37, 3.85, 19.95], [4.1, 5.76, 21.85], [0.0, 7.72, 21.87], [0.0, 3.84, 21.87], [4.1, 1.92, 21.89], [1.37, 3.83, 23.79], [2.74, 5.79, 23.8], [2.74, 1.91, 23.8], [1.37, 7.75, 23.82], [4.08, 1.88, 25.69], [5.4, 3.83, 25.7], [5.44, 7.71, 25.75], [4.05, 5.79, 25.82], [1.3, 7.7, 27.69], [2.68, 1.95, 27.61], [2.54, 5.7, 27.66], [1.15, 3.83, 27.72], [2.96, 5.2, 29.9], [0.27, 0.05, 29.53], [5.36, 3.92, 29.8], [4.07, 1.8, 29.55], [0.53, 3.8, 7.1], [3.62, 5.8, 7.08], [3.58, 1.84, 7.11], [0.48, 7.72, 7.12], [1.41, 11.55, 8.3], [2.72, 13.53, 8.32], [2.72, 9.62, 8.34], [1.35, 15.47, 8.34], [4.11, 9.61, 10.22], [0.01, 11.57, 10.23], [5.47, 15.44, 10.25], [4.1, 13.53, 10.26], [1.37, 15.42, 12.16], [2.73, 9.63, 12.18], [2.74, 13.5, 12.18], [1.37, 11.59, 12.2], [4.1, 13.48, 14.09], [0.0, 15.44, 14.11], [0.0, 11.56, 14.11], [4.1, 9.64, 14.13], [1.37, 11.55, 16.03], [2.74, 13.51, 16.05], [2.74, 9.63, 16.05], [1.37, 15.46, 16.07], [4.1, 9.62, 17.97], [0.0, 11.58, 17.99], [5.47, 15.45, 17.99], [4.1, 13.54, 18.01], [1.37, 15.44, 19.91], [2.74, 9.65, 19.93], [2.74, 13.52, 19.93], [1.37, 11.61, 19.95], [4.1, 13.51, 21.85], [0.0, 15.47, 21.87], [0.0, 11.6, 21.87], [4.1, 9.68, 21.89], [1.37, 11.58, 23.79], [2.74, 13.54, 23.8], [2.74, 9.67, 23.8], [1.37, 15.5, 23.82], [4.11, 9.64, 25.74], [0.04, 11.6, 25.78], [0.03, 15.49, 25.71], [4.19, 13.57, 25.71], [1.5, 15.4, 27.53], [2.75, 9.67, 27.73], [2.97, 13.55, 27.66], [1.53, 11.72, 27.67], [4.09, 13.45, 29.8], [0.05, 7.65, 29.71], [0.99, 12.16, 29.89], [3.95, 9.81, 29.79], [0.53, 11.55, 7.1], [3.62, 13.56, 7.08], [3.58, 9.59, 7.11], [0.48, 15.48, 7.12], [3.71, 3.05, 40.92], [5.2, 3.76, 38.72], [3.71, 3.05, 36.36], [5.24, 3.74, 34.04], [3.73, 3.09, 31.72], [4.21, 5.87, 40.92], [0.23, 6.58, 38.72], [4.21, 5.87, 36.36], [0.3, 6.59, 34.04], [4.46, 5.89, 31.72], [1.22, 4.46, 40.92], [2.72, 5.17, 38.72], [1.23, 4.46, 36.36], [2.8, 5.17, 34.05], [1.37, 4.48, 31.79], [4.7, 8.69, 40.92], [0.73, 9.39, 38.72], [4.71, 8.69, 36.36], [0.75, 9.42, 34.07], [4.72, 8.68, 31.87], [1.72, 7.28, 40.92], [3.21, 7.98, 38.72], [1.72, 7.28, 36.36], [3.2, 7.96, 34.07], [1.91, 7.27, 31.71], [5.2, 11.51, 40.92], [1.22, 12.21, 38.72], [5.2, 11.51, 36.36], [1.14, 12.22, 34.04], [4.97, 11.47, 31.71], [2.22, 10.1, 40.92], [3.71, 10.8, 38.72], [2.22, 10.1, 36.36], [3.65, 10.79, 34.04], [2.07, 10.09, 31.7], [0.23, 14.33, 40.92], [1.72, 15.03, 38.72], [0.23, 14.33, 36.36], [1.71, 15.05, 33.98], [0.17, 14.27, 31.76], [2.72, 12.92, 40.92], [4.21, 13.62, 38.72], [2.72, 12.92, 36.36], [4.16, 13.63, 34.04], [2.58, 12.9, 31.78], [0.73, 1.64, 40.92], [2.22, 2.35, 38.72], [0.73, 1.64, 36.36], [2.22, 2.34, 34.0], [0.69, 1.68, 31.65], [3.21, 0.23, 40.92], [4.71, 0.94, 38.72], [3.21, 0.23, 36.36], [4.69, 0.93, 33.95], [3.16, 0.24, 31.57]], "relaxed_positions_A": [[1.41, 3.8, 8.3], [2.72, 5.78, 8.32], [2.72, 1.87, 8.34], [1.35, 7.72, 8.34], [4.11, 1.85, 10.22], [0.01, 3.82, 10.23], [5.47, 7.69, 10.25], [4.1, 5.77, 10.26], [1.37, 7.66, 12.16], [2.73, 1.87, 12.18], [2.74, 5.75, 12.18], [1.37, 3.84, 12.2], [4.1, 5.72, 14.09], [0.0, 7.68, 14.11], [0.0, 3.8, 14.11], [4.1, 1.89, 14.13], [1.37, 3.79, 16.03], [2.74, 5.75, 16.05], [2.74, 1.88, 16.05], [1.37, 7.71, 16.07], [4.1, 1.86, 17.97], [0.0, 3.82, 17.99], [0.0, 7.7, 17.99], [4.1, 5.78, 18.01], [1.37, 7.69, 19.91], [2.74, 1.89, 19.93], [2.74, 5.77, 19.93], [1.37, 3.85, 19.95], [4.1, 5.76, 21.85], [0.0, 7.72, 21.87], [0.0, 3.84, 21.87], [4.1, 1.92, 21.89], [1.37, 3.83, 23.79], [2.74, 5.79, 23.8], [2.74, 1.91, 23.8], [1.37, 7.75, 23.82], [4.07, 1.88, 25.71], [5.39, 3.82, 25.69], [5.45, 7.72, 25.76], [4.05, 5.79, 25.81], [1.33, 7.71, 27.71], [2.65, 1.96, 27.63], [2.56, 5.7, 27.66], [1.12, 3.84, 27.72], [3.05, 5.21, 29.89], [0.18, 0.06, 29.51], [5.35, 3.93, 29.79], [4.02, 1.79, 29.57], [0.53, 3.8, 7.1], [3.62, 5.8, 7.08], [3.58, 1.84, 7.11], [0.48, 7.72, 7.12], [1.41, 11.55, 8.3], [2.72, 13.53, 8.32], [2.72, 9.62, 8.34], [1.35, 15.47, 8.34], [4.11, 9.61, 10.22], [0.01, 11.57, 10.23], [5.47, 15.44, 10.25], [4.1, 13.53, 10.26], [1.37, 15.42, 12.16], [2.73, 9.63, 12.18], [2.74, 13.5, 12.18], [1.37, 11.59, 12.2], [4.1, 13.48, 14.09], [0.0, 15.44, 14.11], [0.0, 11.56, 14.11], [4.1, 9.64, 14.13], [1.37, 11.55, 16.03], [2.74, 13.51, 16.05], [2.74, 9.63, 16.05], [1.37, 15.46, 16.07], [4.1, 9.62, 17.97], [0.0, 11.58, 17.99], [5.47, 15.45, 17.99], [4.1, 13.54, 18.01], [1.37, 15.44, 19.91], [2.74, 9.65, 19.93], [2.74, 13.52, 19.93], [1.37, 11.61, 19.95], [4.1, 13.51, 21.85], [0.0, 15.47, 21.87], [0.0, 11.6, 21.87], [4.1, 9.68, 21.89], [1.37, 11.58, 23.79], [2.74, 13.54, 23.8], [2.74, 9.67, 23.8], [1.37, 15.5, 23.82], [4.11, 9.65, 25.75], [0.04, 11.6, 25.77], [0.03, 15.5, 25.72], [4.19, 13.57, 25.7], [1.48, 15.4, 27.56], [2.76, 9.68, 27.74], [2.97, 13.56, 27.67], [1.52, 11.73, 27.66], [4.1, 13.44, 29.79], [0.09, 7.7, 29.73], [0.93, 12.17, 29.87], [3.97, 9.82, 29.79], [0.53, 11.55, 7.1], [3.62, 13.56, 7.08], [3.58, 9.59, 7.11], [0.48, 15.48, 7.12], [3.72, 3.04, 40.93], [5.21, 3.75, 38.73], [3.72, 3.04, 36.37], [5.26, 3.73, 34.09], [3.74, 3.09, 31.76], [4.22, 5.86, 40.93], [0.24, 6.57, 38.73], [4.22, 5.86, 36.37], [0.31, 6.57, 34.08], [4.5, 5.91, 31.75], [1.23, 4.45, 40.93], [2.73, 5.16, 38.73], [1.24, 4.45, 36.37], [2.81, 5.15, 34.09], [1.39, 4.48, 31.78], [4.71, 8.68, 40.93], [0.74, 9.39, 38.73], [4.72, 8.68, 36.37], [0.74, 9.41, 34.1], [4.71, 8.68, 31.89], [1.73, 7.27, 40.93], [3.22, 7.98, 38.73], [1.73, 7.27, 36.37], [3.23, 7.96, 34.11], [1.93, 7.25, 31.73], [5.21, 11.5, 40.93], [1.23, 12.21, 38.73], [5.21, 11.5, 36.37], [1.16, 12.22, 34.08], [4.96, 11.45, 31.74], [2.23, 10.09, 40.93], [3.72, 10.8, 38.73], [2.23, 10.09, 36.37], [3.66, 10.79, 34.08], [2.06, 10.08, 31.71], [0.24, 14.32, 40.93], [1.73, 15.03, 38.73], [0.24, 14.32, 36.37], [1.72, 15.04, 34.02], [0.2, 14.26, 31.77], [2.72, 12.91, 40.93], [4.22, 13.62, 38.73], [2.73, 12.91, 36.37], [4.17, 13.63, 34.08], [2.58, 12.87, 31.78], [0.74, 1.63, 40.93], [2.23, 2.34, 38.73], [0.74, 1.64, 36.37], [2.24, 2.33, 34.04], [0.73, 1.68, 31.66], [3.22, 0.22, 40.93], [4.72, 0.93, 38.73], [3.22, 0.23, 36.37], [4.71, 0.93, 34.0], [3.17, 0.21, 31.64]], "largest_force_eV_per_A": 0.027}, "notes_on_the_results": {"warnings": ["Alone, the slab of Si₃Ge has states deep in its gap, as a face that isn't fully reconstructed does. Its bare levels, the dipole and the work may therefore be far from a real surface's, and so may the line-up where the crystals hardly bond.", "The joined cell has rearranged, moving an atom of Si in Si₃Ge by 1.2 Å, and another search could end elsewhere."]}, "run_times": ["structure search with the learned potential PET-MAD and D3 (159 atoms): 423 s on 16 vCPUs (AMD EPYC).", "r²SCAN+rVV10 potentials and edges of a bulk crystal in our DFT code (4 atoms): 4 s on 16 vCPUs (AMD EPYC).", "HSE06 band edges of a bulk crystal in our DFT code (4 atoms): 7 s on 16 vCPUs (AMD EPYC).", "r²SCAN+rVV10 relaxation of a slab in our DFT code, 3 runs (55 to 159 atoms): 94 to 487 s each on 16 vCPUs (AMD EPYC).", "r²SCAN+rVV10 single point of a slab in our DFT code, 3 runs (55 to 159 atoms): 35 to 247 s each on 16 vCPUs (AMD EPYC)."]}